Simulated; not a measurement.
{"title": "Electromigration barriers: the divacancy in CuAl2", "crystal": {"formula": "CuAl2", "structure": "θ phase", "space group": "I4/mcm (140)", "r²SCAN conventional cell's edges in Å, and its angles": [6.002, 6.002, 4.799, 90.0, 90.0, 90.0]}, "method": "Plane-wave PAW DFT in our DFT code, in a periodic cell of 96 sites, at the perfect crystal's lattice at 0 K, with no spin–orbit coupling or zero-point energy. The learned potential PET-MAD proposed the starting structures, and gives none of the values. Structures and vibrations are r²SCAN's, without spin, with 0.25 eV of Gaussian smearing and k-points about 0.26 Å⁻¹ apart. Energies are single points on an interpolated mesh that is three times as fine, extrapolated from 0.15 eV of smearing to none, each with a search for lower electronic and magnetic states at 0.37 Å⁻¹. PBEsol and RPBE take those structures, scaled to their own volumes of the crystal. The smooth cutoff's middle is 450 eV in r²SCAN and 360 eV in the others. Each energy is corrected to zero pressure, by r²SCAN's stress and bulk modulus. The vibrations of form 2, form 3, form 4, form 8, the saddle of hop 2, the saddle of hop 6, the saddle of hop 7, the saddle of hop 8 and the saddle of hop 9 were run separately, in 61 minutes on an H100, and aren't among its listed runs.", "lab_check": "This method missed its lab check. The main method differed from the measured values of 12 energies of vacancies' formation and migration by 12% on average; 5 elements' activation energies of self-diffusion by 3% on average; 5 elements' diffusion coefficients at high temperatures by a factor of 6.9 on average (all too low); 7 tracers' activation energies in compounds by 27% on average (5 too high); and 4 tracers' diffusion coefficients in compounds by a factor of 110 on average (all too low). Those are in Al, Co, Cu, Mo, MoSi2, Ni2Si, Ni3Al, NiAl, TiAl and W, and we found no firm value for Ru, Rh or Ir. Only the compounds' tracers were outside our limits. Compounds were taken as exactly stoichiometric, though a slight excess of one element can move their energies by more than these misses.", "our_tests": "In r²SCAN, in five or six crystals of high symmetry, cells of over twice the size moved 24 single defects' formation energies by 2% on average (0.13 eV at most), and 10 vacancies' barriers by 2% (0.08 eV). One of those cells' 9 searches for an interstitial missed its lowest form, by 0.2 eV. Denser k-points moved such energies by under 1% on average, and prefactors by up to threefold. A second search, on another potential, repeated 20 of 20 defects' barriers, and VASP's single points differed on 13 by under 1% on average (0.04 eV at most). A search can still miss a lower form or route. ", "about": "As this defect travels it carries 1 Al atom the other way and 1 Cu atom the other way. A migration barrier is the highest saddle of the lowest route found on which the defect advances without end, over the lowest form that has the same atoms, which needn't lie on that route. How much it carries depends on its number too, so the activation energy adds its formation energy, with atoms taken from or given to the bulk. That is an effective energy at 300 °C, with the chemical potentials that the bulk's single defects set at the exact composition. Rates are from classical harmonic transition-state theory, with the forms in equilibrium with each other, and are poor for barriers under about 0.15 eV. All methods use r²SCAN's vibrations of all the free atoms, in which any mode under 1.0 THz counts as that, but for a saddle's unstable one. Diffusion is that of a walk on the listed hops. A hop with no prefactor of its own takes that of r²SCAN's limiting one, and a form with no vibrations of its own takes the entropy of r²SCAN's lowest. The walk's count of parallel paths can be threefold off. The temperatures stand for a working chip, an accelerated test and the hottest step in making its wiring, at zero pressure. The current's force isn't calculated here. Lengths are in Å, volumes in Å³, charges in e and moments in μB. Bader charges are rough, and are left out where the program found their basins unstable.", "search": {"about": "The potential tried hops of near atoms of either element into an empty site, and of two in a chain where one alone fell back. The defect had to stay within about 5 Å across, with at most three further misplaced atoms or empty sites. It sought no saddle over 7 eV. r²SCAN screened the likely hops by single points, and refined the lowest routes by climbing-image elastic bands.", "on the potential": {"forms": 246, "elastic bands": 634}, "in r²SCAN": {"single points": 35, "relaxations": 16, "elastic bands": 14}}, "effective formation energy of its lowest form, eV": {"r²SCAN": 2.0, "PBEsol": 2.13, "RPBE": 1.86, "spread": "0.26 eV, or 13% of their mean size"}, "binding energy of form 1 against its parts far apart (Al vacancy and Cu vacancy), in eV, positive if bound": {"r²SCAN": 0.06, "PBEsol": 0.06, "RPBE": 0.05}, "supercell": [[0.0, 12.0034, 0.0], [-12.0034, 0.0, 0.0], [-6.0017, 6.0017, 9.5986]], "perfect crystal, in r²SCAN": {"Al": {"mean Bader charge": 1.05, "mean Bader volume": 11.2}, "Cu": {"mean Bader charge": -2.1, "mean Bader volume": 20.8}}, "forms, with energies over each method's lowest": [{"form": 1, "energy, eV": {"r²SCAN": 0.0, "PBEsol": 0.0, "RPBE": 0.01}, "in r²SCAN": {"parts": [{"part": "Al vacancy", "neighbours": {"Cu": "2 at 2.57, 1 at 2.59", "Al": "2 at 2.71, 1 at 2.77, 1 at 3.03, 1 at 3.05, 2 at 3.07, 1 at 3.14, 3 at 3.19"}, "neighbours in the perfect cell": {"Cu": "4 at 2.56", "Al": "1 at 2.70, 2 at 2.85, 4 at 3.07, 4 at 3.19"}, "neighbours' mean Bader charges": {"Cu": -1.97, "Al": 0.98}}, {"part": "Cu vacancy", "neighbours": {"Cu": "1 at 2.33, 1 at 2.35", "Al": "2 at 2.49, 5 at 2.51 to 2.53"}, "neighbours in the perfect cell": {"Cu": "2 at 2.40", "Al": "8 at 2.56"}, "neighbours' mean Bader charges": {"Cu": -2.38, "Al": 0.84}}], "the parts' distances from each other": [2.56], "structure": {"elements, in order": "Al63Cu31", "positions": [[-3.9609, 11.0428, 2.3963], [-3.9405, 0.9663, 0.0047], [-5.0449, 2.076, 2.401], [-11.027, 3.9714, 0.0033], [-9.9601, 11.0334, 2.3865], [-9.9569, 0.9536, -0.0019], [-11.0291, 2.0367, 2.4001], [-7.9936, 6.9451, 2.3951], [-6.9425, 14.0693, 4.7842], [-6.9539, 4.0003, 2.404], [-8.028, 5.0552, 4.7882], [-5.0411, 9.9715, -0.0055], [-4.0199, 5.0236, 2.3365], [-4.0426, 6.9721, -0.0019], [-5.0596, 8.0009, 2.3929], [-2.0572, 6.9558, 2.4188], [-12.9604, 14.0471, 4.8056], [-12.9524, 3.9426, 2.408], [-14.057, 5.058, 4.7968], [-11.0453, 9.9525, 0.003], [-9.9526, 5.0485, 2.3999], [-9.9876, 6.9599, -0.0061], [-11.0371, 8.0386, 2.399], [-11.0259, 9.9799, 4.7948], [-9.9553, 5.0515, 7.1964], [-9.9359, 6.9501, 4.7942], [-11.0417, 8.0651, 7.1921], [-8.0675, 12.9398, 2.4169], [-6.9512, 8.0277, 4.7813], [-6.9522, 9.9562, 2.4081], [-8.05, 11.0518, 4.8038], [-5.0557, 9.9452, 4.8003], [-15.9693, 5.0365, 7.2077], [-3.9627, 6.9552, 4.7806], [-5.0311, 8.0354, 7.1889], [-2.0372, 12.9579, 2.4061], [-12.9407, 8.0653, 4.8211], [-12.9602, 9.9622, 2.4013], [-14.0398, 11.0534, 4.8042], [-14.0467, 12.9678, 7.1966], [-6.9703, 2.0409, -0.0028], [-12.9407, 9.985, 7.2301], [-8.0344, 5.09, 0.0061], [-11.0511, 3.9524, 4.8027], [-10.0326, 11.0027, 7.3111], [-9.9556, 12.9574, 4.8067], [-11.0654, 14.0483, 7.1943], [-8.0809, 12.9371, 7.1776], [-0.9336, 2.047, 0.0055], [-6.9497, 9.9446, 7.1885], [-2.0968, 5.0216, 0.0052], [-5.0381, 3.9784, 4.8053], [-15.9615, 11.0537, 7.202], [-3.9466, 12.9598, 4.8081], [-5.0465, 14.0489, 7.196], [-14.0709, 6.9384, 7.1718], [-6.9451, 8.008, 0.0157], [-12.9611, 15.9693, 7.1969], [-8.0398, 11.0318, 0.0065], [-8.0271, 6.9577, 7.1801], [-0.964, 8.0444, -0.0007], [-6.9641, 15.9709, 7.1928], [-2.0487, 11.0396, -0.0022], [-6.0033, 12.0184, 1.2015], [-5.9939, 12.0152, 3.6002], [-11.998, 11.9968, 1.197], [-11.9988, 12.0057, 3.5995], [-8.9968, 3.0003, 3.6021], [-9.0008, 15.0079, 5.9957], [-5.9848, 5.9907, 3.5256], [-2.9947, 3.0062, 3.6011], [-15.0048, 15.0096, 5.9979], [-12.0296, 5.9937, 1.1993], [-12.0017, 6.0049, 3.602], [-11.9969, 6.012, 5.9957], [-12.0047, 6.025, 8.3973], [-9.0014, 9.0014, 3.6053], [-8.9992, 9.014, 6.0075], [-5.9925, 6.0026, 5.9857], [-6.0003, 5.998, 8.3987], [-2.9967, 9.0058, 3.6045], [-14.9878, 9.0104, 6.0012], [-15.0006, 8.9991, 8.3954], [-8.9716, 3.0132, 1.1989], [-11.9972, 12.0075, 6.0066], [-12.0428, 12.0313, 8.4498], [-8.9758, 8.9719, 8.4027], [-2.9936, 2.9906, 1.2023], [-6.0066, 12.0086, 5.997], [-6.0361, 11.9957, 8.397], [-15.0061, 15.0056, 8.4001], [-8.9863, 8.9798, 1.2011], [-9.0055, 14.9948, 8.3932], [-3.0129, 8.9871, 1.1999]]}}}, {"form": 2, "energy, eV": {"r²SCAN": 0.0, "PBEsol": 0.01, "RPBE": 0.0}, "in r²SCAN": {"parts": ["Al vacancy", "Cu vacancy"], "the parts' distances from each other": [4.24], "its vibrations' entropy over form 1's, with thermal expansion, in k": 0.0, "its share of these defects at 300 °C": 0.38}}, {"form": 3, "energy, eV": {"r²SCAN": 0.08, "PBEsol": 0.08, "RPBE": 0.07}, "in r²SCAN": {"parts": ["Al vacancy", "Cu vacancy"], "the parts' distances from each other": [4.25], "its vibrations' entropy over form 1's, with thermal expansion, in k": 0.4, "its share of these defects at 300 °C": 0.12}}, {"form": 4, "energy, eV": {"r²SCAN": 0.1, "PBEsol": 0.1, "RPBE": 0.09}, "in r²SCAN": {"parts": ["Al vacancy", "Cu vacancy"], "the parts' distances from each other": [5.43], "its vibrations' entropy over form 1's, with thermal expansion, in k": 0.3, "its share of these defects at 300 °C": 0.07}}, {"form": 5, "energy, eV": {"r²SCAN": 0.16, "PBEsol": 0.15, "RPBE": 0.16}, "in r²SCAN": {"parts": ["Al vacancy", "Cu vacancy"], "the parts' distances from each other": [2.56], "other atoms far off any site, with that distance": [["Al", 1.54]]}}, {"form": 6, "energy, eV": {"r²SCAN": 0.26, "PBEsol": 0.15, "RPBE": 0.15}, "in r²SCAN": {"parts": ["Cu vacancy", "Cu vacancy", "Cu on Al's site"], "the parts' distances from each other, from an antisite's lattice site": [4.88, 2.56, 2.56]}}, {"form": 7, "energy, eV": {"r²SCAN": 0.3, "PBEsol": 0.18, "RPBE": 0.18}, "in r²SCAN": {"parts": ["Cu vacancy", "Cu vacancy", "Cu on Al's site"], "the parts' distances from each other, from an antisite's lattice site": [4.24, 2.56, 2.56]}}, {"form": 8, "energy, eV": {"r²SCAN": 0.35, "PBEsol": 0.21, "RPBE": 0.23}, "in r²SCAN": {"parts": ["Cu vacancy", "Cu vacancy", "Cu on Al's site"], "the parts' distances from each other, from an antisite's lattice site": [2.4, 2.56, 2.56], "its vibrations' entropy over form 1's, with thermal expansion, in k": 3.2}}, {"form": 9, "energy, eV": {"r²SCAN": 0.56, "PBEsol": 0.65, "RPBE": 0.54}, "in r²SCAN": {"parts": ["Al vacancy", "Al vacancy", "Al on Cu's site"], "the parts' distances from each other, from an antisite's lattice site": [3.19, 2.56, 2.56]}}, {"form": 10, "energy, eV": {"r²SCAN": 0.65, "PBEsol": 0.8, "RPBE": 0.62}, "in r²SCAN": {"parts": ["Al vacancy", "Al vacancy", "Al on Cu's site"], "the parts' distances from each other, from an antisite's lattice site": [4.51, 2.56, 2.56]}}, {"form": 11, "energy, eV": {"r²SCAN": 0.65, "PBEsol": 0.8, "RPBE": 0.63}, "in r²SCAN": {"parts": ["Al vacancy", "Al vacancy", "Al on Cu's site"], "the parts' distances from each other, from an antisite's lattice site": [4.88, 2.56, 2.56]}}], "hops, with energies likewise": [{"hop": 1, "from form": 1, "to form": 5, "moves": ["Al goes 1.45 Å, from Al's site to off the sites"], "saddle, eV": {"r²SCAN": 0.18, "PBEsol": 0.15, "RPBE": 0.17}}, {"hop": 2, "from form": 9, "to form": 1, "moves": ["Al goes 2.24 Å, from Cu's site to Al's site"], "saddle, eV": {"r²SCAN": 0.71, "PBEsol": 0.7, "RPBE": 0.63}, "r²SCAN Vineyard prefactor from form 1, THz": 4.1}, {"hop": 3, "from form": 1, "to form": 1, "moves": ["Cu goes 2.3 Å along about ⟨001⟩, from Cu's site to Cu's site"], "saddle, eV": {"r²SCAN": 0.63, "PBEsol": 0.52, "RPBE": 0.46}, "r²SCAN Vineyard prefactor from form 1, THz": 330.0}, {"hop": 4, "from form": 1, "to form": 8, "moves": ["Cu goes 2.39 Å, from Cu's site to Al's site"], "saddle, eV": {"r²SCAN": 0.63, "PBEsol": 0.51, "RPBE": 0.45}, "r²SCAN Vineyard prefactor from form 1, THz": 520.0, "note": "To within 0.15 Å, its saddle is also that of this hop in another orientation, and they share its rate in the diffusion."}, {"hop": 5, "from form": 9, "to form": 1, "moves": ["Al goes 2.24 Å, from Cu's site to Al's site"], "saddle, eV": {"r²SCAN": 0.77, "PBEsol": 0.75, "RPBE": 0.66}, "r²SCAN Vineyard prefactor from form 1, THz": 3.6}, {"hop": 6, "from form": 1, "to form": 11, "moves": ["Al goes 2.49 Å, from Al's site to Cu's site"], "saddle, eV": {"r²SCAN": 0.8, "PBEsol": 0.86, "RPBE": 0.72}, "r²SCAN Vineyard prefactor from form 1, THz": 0.9}, {"hop": 7, "from form": 1, "to form": 6, "moves": ["Cu goes 2.6 Å, from Cu's site to Al's site"], "saddle, eV": {"r²SCAN": 0.74, "PBEsol": 0.67, "RPBE": 0.57}, "r²SCAN Vineyard prefactor from form 1, THz": 39.0}, {"hop": 8, "from form": 1, "to form": 10, "moves": ["Al goes 2.47 Å, from Al's site to Cu's site"], "saddle, eV": {"r²SCAN": 0.83, "PBEsol": 0.88, "RPBE": 0.73}, "r²SCAN Vineyard prefactor from form 1, THz": 1.2}, {"hop": 9, "from form": 1, "to form": 7, "moves": ["Cu goes 2.53 Å, from Cu's site to Al's site"], "saddle, eV": {"r²SCAN": 0.77, "PBEsol": 0.69, "RPBE": 0.6}, "r²SCAN Vineyard prefactor from form 1, THz": 57.0}, {"hop": 10, "from form": 5, "to form": 6, "moves": ["Cu goes 2.58 Å, from Cu's site to Al's site", "Al goes 1.34 Å, from off the sites to Al's site"], "saddle, eV": {"r²SCAN": 0.82, "PBEsol": 0.73, "RPBE": 0.65}}], "directions": {"in the basal plane": {"the hops in one period of r²SCAN's route, each in some orientation and sense": [5, 7, 7, 5, 2, 1, 1, 2], "limiting hop": {"r²SCAN": 5, "PBEsol": 5, "RPBE": 5}, "migration barrier, eV": {"r²SCAN": 0.77, "PBEsol": 0.75, "RPBE": 0.66, "spread": "0.11 eV, or 15% of their mean size"}, "activation energy, with its formation, eV": {"r²SCAN": 2.77, "PBEsol": 2.88, "RPBE": 2.53, "spread": "0.35 eV, or 13% of their mean size"}, "r²SCAN migration volume": 4.0, "rates": {"r²SCAN unstable mode, i THz": 3.5, "r²SCAN Vineyard prefactor from form 1, in the fixed cell, THz": 3.6, "prefactor with thermal expansion, as used, THz": 18.0, "prefactor in a method with another limiting hop or lowest form, from r²SCAN's vibrations of those, with thermal expansion, as used, THz": {"RPBE": 18.0}, "log10 of the passages over one such saddle each way, per second, over the number of defects in the lowest form": {"100 °C": {"r²SCAN": 2.8, "PBEsol": 3.1, "RPBE": 4.3, "spread": 1.5}, "300 °C": {"r²SCAN": 6.4, "PBEsol": 6.6, "RPBE": 7.4, "spread": 1.0}, "400 °C": {"r²SCAN": 7.4, "PBEsol": 7.6, "RPBE": 8.3, "spread": 0.9}}}, "log10 of the defect's own diffusion coefficient at 300 °C, in cm²/s": {"r²SCAN": -9.5, "PBEsol": -9.3, "RPBE": -8.5}, "limiting saddle, in r²SCAN": {"moving atoms": [{"element": "Al", "off the straight line": 0.15, "neighbours": {"Cu": "1 at 2.32, 1 at 2.81", "Al": "1 at 2.57, 1 at 2.64, 1 at 2.81"}}], "structure": {"elements, in order": "Al63Cu31", "positions": [[-3.9758, 11.0301, 2.3976], [-3.9427, 0.9615, 0.006], [-5.037, 2.0575, 2.4069], [-11.0288, 3.9636, 0.0081], [-9.9622, 11.0385, 2.3763], [-9.965, 0.9536, -0.0177], [-11.0192, 2.027, 2.385], [-7.996, 6.9558, 2.3657], [-6.9657, 14.058, 4.7855], [-6.9312, 3.9794, 2.3777], [-7.9972, 5.0611, 4.7357], [-5.0426, 9.9524, -0.0091], [-3.7792, 4.9348, 2.5917], [-4.9959, 6.284, 0.7686], [-5.1126, 8.2506, 2.5292], [-2.0148, 6.9899, 2.4338], [-12.9377, 14.0402, 4.818], [-12.9287, 3.926, 2.427], [-14.0193, 5.0354, 4.825], [-11.0657, 9.9491, -0.0177], [-9.9449, 5.0513, 2.3947], [-10.0004, 6.9538, -0.0083], [-11.0495, 8.0305, 2.4005], [-11.0349, 9.9715, 4.7945], [-9.9413, 5.0634, 7.1987], [-9.9209, 6.9471, 4.7975], [-11.0293, 8.0582, 7.2027], [-8.0682, 12.9492, 2.412], [-6.951, 8.03, 4.7625], [-7.0422, 10.0423, 2.397], [-8.0666, 11.0633, 4.8233], [-5.0555, 9.9673, 4.8326], [-15.985, 5.0409, 7.185], [-3.9444, 6.9521, 4.7908], [-5.0272, 8.0252, 7.1799], [-2.0286, 12.9166, 2.4112], [-12.9358, 8.0602, 4.827], [-12.9727, 9.9521, 2.3966], [-14.0422, 11.0465, 4.7918], [-14.1092, 12.9514, 7.1662], [-6.9555, 2.0498, -0.0031], [-12.955, 9.9547, 7.2028], [-8.0496, 5.0708, -0.0023], [-11.0434, 3.953, 4.7999], [-10.0581, 11.0204, 7.3533], [-9.9626, 12.9688, 4.7912], [-11.0314, 14.0075, 7.2595], [-8.1093, 12.9445, 7.1782], [-0.9296, 2.033, 0.0], [-6.9418, 9.9259, 7.1984], [-2.1673, 5.0545, 0.0425], [-5.0665, 3.9478, 4.8193], [-15.9981, 11.0356, 7.2155], [-3.9672, 12.9321, 4.8278], [-5.0724, 14.0425, 7.2026], [-14.0661, 6.9377, 7.1796], [-7.0049, 8.0654, -0.0526], [-12.9522, 15.9467, 7.2013], [-8.057, 11.0438, -0.0202], [-8.0182, 6.9688, 7.1614], [-0.9903, 8.0525, 0.001], [-6.9689, 15.9918, 7.1621], [-2.0527, 11.0288, 0.0], [-6.0071, 12.0246, 1.1958], [-6.0059, 12.0232, 3.6068], [-11.9982, 11.9842, 1.1879], [-11.9899, 11.9961, 3.5933], [-8.995, 3.0104, 3.5951], [-9.0129, 15.0146, 5.995], [-5.9174, 6.0144, 3.4101], [-2.9692, 2.9217, 3.6322], [-15.0109, 15.0021, 6.0047], [-12.0391, 5.9793, 1.2041], [-11.9863, 6.0022, 3.6112], [-11.9859, 6.0068, 6.0025], [-12.0034, 6.0133, 8.3988], [-9.0125, 9.0024, 3.6047], [-9.0039, 9.0268, 6.0114], [-5.9911, 6.006, 5.9423], [-6.0056, 6.0009, 8.3822], [-2.9835, 9.008, 3.6118], [-14.9895, 9.0086, 6.0035], [-15.0031, 8.9911, 8.3943], [-8.9677, 3.0093, 1.1913], [-12.0058, 12.0027, 5.9884], [-12.145, 12.0217, 8.3655], [-8.973, 8.982, 8.4154], [-2.9628, 2.9526, 1.2192], [-6.0339, 12.0076, 6.0108], [-6.0805, 11.9903, 8.4129], [-15.0416, 15.0139, 8.3879], [-9.0151, 8.9826, 1.1903], [-8.9908, 15.025, 8.3885], [-3.0568, 8.935, 1.1904]]}}}, "along c": {"the hops in one period of r²SCAN's route, each in some orientation and sense": [3, 1, 1, 3, 1, 1], "limiting hop": {"r²SCAN": 3, "PBEsol": 4, "RPBE": 4}, "migration barrier, eV": {"r²SCAN": 0.63, "PBEsol": 0.51, "RPBE": 0.45, "spread": "0.18 eV, or 33% of their mean size"}, "activation energy, with its formation, eV": {"r²SCAN": 2.63, "PBEsol": 2.63, "RPBE": 2.32, "spread": "0.32 eV, or 13% of their mean size"}, "r²SCAN migration volume": -3.8, "rates": {"r²SCAN unstable mode, i THz": 1.6, "r²SCAN Vineyard prefactor from form 1, in the fixed cell, THz": 330.0, "modes too soft to be harmonic, which count as 1.0 THz, with a slightly unstable one negative": [1.0], "prefactor with thermal expansion, as used, THz": 71.0, "prefactor in a method with another limiting hop or lowest form, from r²SCAN's vibrations of those, with thermal expansion, as used, THz": {"PBEsol": 72.0, "RPBE": 71.0}, "log10 of the passages over one such saddle each way, per second, over the number of defects in the lowest form": {"100 °C": {"r²SCAN": 5.4, "PBEsol": 7.0, "RPBE": 7.8, "spread": 2.4}, "300 °C": {"r²SCAN": 8.3, "PBEsol": 9.4, "RPBE": 9.9, "spread": 1.6}, "400 °C": {"r²SCAN": 9.2, "PBEsol": 10.1, "RPBE": 10.5, "spread": 1.3}}}, "log10 of the defect's own diffusion coefficient at 300 °C, in cm²/s": {"r²SCAN": -7.5, "PBEsol": -6.5, "RPBE": -6.0}, "limiting saddle, in r²SCAN": {"moving atoms": [{"element": "Cu", "off the straight line": 0.54, "neighbours": {"Al": "1 at 2.41, 1 at 2.45, 1 at 2.63, 2 at 2.74, 2 at 2.89"}}], "structure": {"elements, in order": "Al63Cu31", "positions": [[-3.9572, 11.0512, 2.3992], [-3.9394, 0.9663, -0.0001], [-5.0632, 2.0892, 2.4016], [-11.0455, 3.9821, -0.0002], [-9.9603, 11.0325, 2.4028], [-9.9526, 0.9365, 0.0], [-11.0317, 2.0355, 2.4109], [-8.004, 6.9601, 2.3964], [-6.9281, 14.0843, 4.7826], [-6.9442, 4.086, 2.2709], [-8.0092, 5.0571, 4.7583], [-5.0499, 9.9487, 0.0], [-4.1879, 5.0083, 2.1029], [-3.9416, 7.013, 0.0005], [-5.0547, 8.0208, 2.3906], [-2.1195, 6.9042, 2.412], [-12.9602, 14.0438, 4.8105], [-12.9503, 3.9454, 2.4118], [-14.0568, 5.0685, 4.8023], [-11.0299, 9.9447, -0.0003], [-9.951, 5.0572, 2.4001], [-10.04, 7.0233, -0.0001], [-11.0344, 8.0508, 2.4157], [-11.0273, 10.0166, 4.8508], [-9.9587, 5.0494, 7.1995], [-9.929, 6.9559, 4.8042], [-11.0645, 8.0908, 7.1966], [-8.0591, 12.9443, 2.425], [-6.9582, 8.042, 4.7875], [-6.9472, 9.9592, 2.4115], [-8.055, 11.0701, 4.7958], [-5.0457, 9.95, 4.7996], [-15.9621, 5.0308, 7.1953], [-3.9612, 6.9621, 4.7745], [-5.0295, 8.0372, 7.188], [-2.027, 12.9628, 2.4166], [-12.9299, 8.0823, 4.8155], [-12.9508, 9.9657, 2.4185], [-14.0108, 11.059, 4.8403], [-14.005, 12.9623, 7.2022], [-6.9583, 2.0637, 0.0008], [-12.9457, 10.0884, 7.3285], [-8.2504, 5.0885, 0.0007], [-11.0473, 3.9482, 4.7993], [-10.1906, 11.0098, 7.4975], [-9.9626, 12.9635, 4.8242], [-11.0563, 14.022, 7.2084], [-8.1213, 12.9057, 7.1866], [-0.9316, 2.0389, 0.0], [-6.9481, 9.9469, 7.1863], [-2.0514, 5.0004, -0.0002], [-5.0253, 4.0152, 4.7483], [-15.9523, 11.0594, 7.1988], [-3.9273, 12.9578, 4.7941], [-5.0325, 14.0528, 7.1825], [-14.0606, 6.943, 7.174], [-6.9203, 7.9256, 0.0], [-12.9489, 15.9608, 7.1868], [-8.0243, 11.0245, -0.0002], [-8.0285, 6.9611, 7.1819], [-0.9586, 8.0493, 0.0], [-6.9492, 15.9677, 7.1799], [-2.0423, 11.0385, 0.0], [-5.9968, 12.024, 1.2007], [-5.9886, 12.0245, 3.6029], [-11.9939, 11.991, 1.1991], [-11.9921, 12.0124, 3.6077], [-8.9753, 3.0099, 3.5913], [-8.9865, 15.017, 5.9856], [-5.9894, 6.0235, 3.5366], [-3.0046, 3.0399, 3.5731], [-15.0107, 15.0158, 5.9759], [-12.0358, 6.0039, 1.2078], [-12.0122, 6.0114, 3.6011], [-11.9903, 6.0228, 5.9955], [-11.9983, 6.0226, 8.3977], [-9.0093, 9.0141, 3.6224], [-9.0059, 9.0412, 6.025], [-5.9905, 6.0108, 5.991], [-5.9922, 5.9893, 8.3995], [-2.9849, 9.0152, 3.6132], [-14.9767, 9.0119, 6.0076], [-15.0081, 8.9858, 8.3956], [-9.0069, 2.9837, 1.2033], [-11.9911, 12.0253, 6.0619], [-11.8757, 11.5158, 9.5984], [-8.9801, 8.9761, 8.4035], [-2.9788, 2.9746, 1.1948], [-6.0105, 12.0133, 5.9973], [-6.0337, 12.0058, 8.3905], [-14.9708, 14.9914, 8.3913], [-8.9691, 8.9897, 1.2071], [-8.998, 15.0057, 8.387], [-2.9964, 9.0043, 1.2116]]}}}}, "for reference, copper's vacancy, calculated alike": {"migration barrier, eV": {"r²SCAN": 0.81, "PBEsol": 0.82, "RPBE": 0.69}, "activation energy, with its formation, eV": {"r²SCAN": 1.96, "PBEsol": 2.07, "RPBE": 1.68}}, "run_times": ["r²SCAN relaxation of the crystal, and its stresses in each functional, in our DFT code (6 atoms): 61 s on 16 vCPUs (AMD EPYC).", "r²SCAN relaxation in our DFT code (96 atoms): 8 s on 16 vCPUs (AMD EPYC).", "r²SCAN single point, with a search for lower electronic states, in our DFT code, 22 runs (94 to 96 atoms): 16 to 41 s each on one H200.", "PBEsol single point, with a search for lower electronic states, in our DFT code, 22 runs (94 to 96 atoms): 11 to 20 s each on one H200.", "RPBE single point, with a search for lower electronic states, in our DFT code, 22 runs (94 to 96 atoms): 11 to 20 s each on one H200.", "r²SCAN vibrations in our DFT code, 5 runs (94 to 96 atoms): 11 to 340 s each on one H200.", "search for forms and paths on a learned potential (94 atoms): 3,887 s on 16 vCPUs (AMD EPYC).", "r²SCAN single points on proposed structures in our DFT code, 6 runs (94 atoms): 11 to 16 s each on one H200.", "r²SCAN relaxation in our DFT code, 16 runs (94 atoms): 7 to 13 s each on one H200.", "r²SCAN climbing-image elastic band in our DFT code, 14 runs (94 atoms): 15 to 31 s each on one H200.", "r²SCAN vibrations, for some of the atoms, in our DFT code, 4 runs (94 atoms): 2,452 to 2,841 s each on 16 vCPUs (AMD EPYC, Intel Xeon)."]}